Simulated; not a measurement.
{"formula": "Ca2Pt3Ga5", "space_group": "Ibam", "property": "orbital make-up of the electronic states", "method": {"name": "r²SCAN, with Löwdin's projections of the states", "program": "our DFT code", "known_error": "In our tests on 61 crystals, our DFT code and VASP agreed within 0.05 eV on a centre and 1 point on a share nine times in ten, but another choice of orbitals often changes a share by 10 to 60% of itself, and typically moves a centre by 0.1 eV, or by 0.3 for an early metal's d and 0.7 for a metal's p."}, "notes": ["Our DFT code projects the states on free atoms' orbitals, made orthogonal by Löwdin's method, and our own script averages over energy, so counts and shares are approximate.", "A shell's centre is the mean energy of the middle 80% of its filled states, over all its element's atoms, and its marks are the means around their 10% and 90% points. Its count includes its share of the bonds, so a formally empty shell has one too.", "Energies are from the Fermi level, and states are counted down to −12 eV, or −17 for Ga 4s and Ga 4p. A shell may have gaps between its marks, so its centre is a mean and needn't be a level. Weight in a distant band can pull a mark far out, and the centre too.", "Densities of states are of both spins, and are converged to about 5%, except beside narrow peaks and in dips. Those at the Fermi level are averaged over about 0.1 eV, so beside a steep edge they take in its tail.", "The rest of the states lies in shells that aren't named, such as most elements' outer s, or in no orbital, as between the atoms. Most metals' empty p shells aren't projected on, so their neighbours' counts and shares take in part of that weight.", "The empty d shell of Ca is projected on for the shares, and not for the counts.", "The d shell of Ca is wide enough to take in part of the neighbours' states, so its weight at the Fermi level can be too high.", "These states are calculated without spin–orbit coupling, which would split Pt 5d."], "caution": "The crystal's structure or ground state is in some doubt; see the notes after the results.", "structure": {"cell": {"a": 10.166, "b": 12.686, "c": 5.759}, "sites": [["Ca", "8j", 0.2263, 0.3601, 0], ["Pt", "4a", 0, 0, 0.25], ["Pt", "8j", 0.0976, 0.645, 0], ["Ga", "4b", 0.5, 0, 0.25], ["Ga", "8g", 0, 0.2101, 0.25], ["Ga", "8j", 0.1688, 0.0953, 0]], "relaxed_in": "r²SCAN", "starting_structure": "a guess, made by putting other elements into another crystal's structure, and relaxing or resizing it with learned potentials"}, "values": {"filled_shells": {"Pt 5d": {"electrons_per_atom": 9.0, "centre_eV": -3.74, "lower_mark_eV": -5.4, "upper_mark_eV": -2.2}, "Ga 4s": {"electrons_per_atom": 1.2, "centre_eV": -6.67, "lower_mark_eV": -9.6, "upper_mark_eV": -1.8}, "Ga 4p": {"electrons_per_atom": 2.4, "centre_eV": -3.37, "lower_mark_eV": -7.6, "upper_mark_eV": -0.6}}, "states_at_the_fermi_level_per_eV_per_atom": 0.31, "mean_states_per_eV_per_atom_in_ranges_from_the_fermi_level": {"−1.5 to 0 eV": 0.41, "−0.3 to 0 eV": 0.34, "0 to 0.3 eV": 0.26, "0 to 1.5 eV": 0.32}, "shares_at_the_fermi_level_percent": {"Ga 4p": 49, "Pt 5d": 18, "Ca 3d": 18, "Ga 4s": 7, "the rest": 8}, "states_at_the_fermi_level_per_eV_per_atom_of_its_element": {"Ca 3d": 0.28, "Pt 5d": 0.19, "Ga 4s": 0.046, "Ga 4p": 0.3}}, "ground_state": {"method": "r²SCAN", "program": "our DFT code", "energy_above_hull_meV_per_atom": 0, "magnetic_order": "none"}, "notes_on_the_results": {"notes": ["Within 1.5 eV of the Fermi level the density of states, per eV and atom and averaged over about 0.1 eV, is highest (0.48) at −1.00 eV. Within 1.5 eV of the Fermi level it is lowest (0.24) at +0.20 eV.", "The remaining notes are on the crystal's structure and ground state.", "Learned potentials relaxed some other structures of this formula and put them higher, and DFT didn't calculate them, so one may still be lower."]}, "run_times": {"this_property": ["Our DFT code, r²SCAN single point with density of states, 2 runs (20 atoms, 7×7×7 k-mesh, 13×13×13 k-mesh for the density of states): 3.5 to 4.3 min each on 16 vCPUs (Intel Xeon).", "Of these, the runs added for the analysis of the shells (methods run: r²SCAN) used 55 vCPU-minutes.", "Of these, the runs added for the analysis of the Fermi level (methods run: r²SCAN) used 69 vCPU-minutes.", "A calculation may also rest on runs that weren't added for it."]}}